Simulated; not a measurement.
{"formula": "Rb2Sn4O7", "space_group": "P-1", "property": "Bader charges", "method": {"name": "r²SCAN, with Bader's analysis of the density", "program": "our DFT code", "known_error": "In our tests on over 100 crystals, our DFT code's and VASP's mean charges of an element differed by 0.01 e in the median, and by about 0.3 e at most, in perchlorates, where our DFT code's match a calculation with all the electrons."}, "notes": ["Sites are numbered by element in the order of the structure's list, and are given only where an element's atoms differ by 0.05 e or more.", "A Bader charge is not an oxidation state: in a salt it's usually smaller, and in an alloy it also counts how the atoms share the space.", "Our own script averages the atoms' charges, and gives any maximum of the density on a bond between two like atoms of a non-metal or metalloid to those atoms.", "The values leave out spin–orbit coupling.", "The remaining notes are on the crystal's structure and ground state.", "The gap in r²SCAN is typically 20 to 30% too narrow, by our tests."], "structure": {"cell": {"a": 6.364, "b": 7.319, "c": 10.125, "alpha": 79.94, "beta": 80.96, "gamma": 90}, "sites": [["Rb", "2i", 0.076, 0.3392, 0.1947], ["Rb", "2i", 0.4234, 0.6609, 0.8046], ["Sn", "2i", 0.0939, 0.8574, 0.1183], ["Sn", "2i", 0.2401, 0.1194, 0.5401], ["Sn", "2i", 0.2676, 0.6856, 0.4301], ["Sn", "2i", 0.403, 0.1427, 0.8821], ["O", "2i", 0.046, 0.8482, 0.3243], ["O", "2i", 0.1492, 0.9418, 0.9039], ["O", "2i", 0.1532, 0.3205, 0.8861], ["O", "2i", 0.2296, 0.8356, 0.5835], ["O", "2i", 0.3441, 0.6795, 0.1227], ["O", "2i", 0.3514, 0.0582, 0.0952], ["O", "2i", 0.4579, 0.1522, 0.6759]], "relaxed_in": "r²SCAN", "starting_structure": "a guess, made by putting other elements into another crystal's structure, and relaxing or resizing it with learned potentials"}, "values": {"mean_charges_e": {"Rb": 0.85, "Sn": 1.91, "O": -1.33}, "charges_of_unlike_sites_e": {"Sn1": 2.5, "Sn2": 1.32, "Sn3": 1.3, "Sn4": 2.5}, "mean_basin_volumes_Å3": {"Rb": 24.4, "Sn": 18.3, "O": 15.3}}, "ground_state": {"method": "r²SCAN", "program": "our DFT code", "energy_above_hull_meV_per_atom": 0, "magnetic_order": "none"}, "run_times": {"this_property": ["Our DFT code, r²SCAN single point with Bader charges (26 atoms, 90 k-points): 37 s on 16 vCPUs (Intel Xeon)."]}}